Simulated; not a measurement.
{"formula": "Au3TaSe4", "space_group": "P-43m", "property": "phonon spectrum", "method": {"name": "harmonic phonons by finite displacements in r²SCAN+rVV10", "program": "Our DFT code for the forces and phonopy 4.13 for the interpolation, with our own scripts for the force constants and sums", "known_error": "In our tests of r²SCAN, 11 of 136 crystals with a measured structure had an imaginary mode, and in 7 crystals whose lowest mode was at 20i to 73i cm⁻¹, VASP's lay within 9 cm⁻¹ of it."}, "notes": ["The LO–TO splitting is from Born charges and ε∞ found by perturbation theory in our DFT code with r²SCAN.", "The optical frequencies at Γ are without the shift of the longitudinal modes.", "The zone's boundary is listed only where a wave doubles the cell.", "A negative frequency is an imaginary one.", "The values leave out spin–orbit coupling."], "caution": "Some of these results are doubtful; see the notes after them.", "values": {"has_imaginary_modes": null, "highest_frequency_cm-1": 238, "optical_frequencies_at_gamma_cm-1": [24, 24, 24, 72, 72, 72, 84, 84, 84, 165, 165, 165, 173, 173, 173, 186, 186, 218, 233, 233, 233], "highest_longitudinal_frequency_at_gamma_cm-1": 237, "frequencies_at_zone_boundary_cm-1": {"M": [-5, 29, 29, 30, 46, 46, 60, 71, 80, 94, 97, 97, 145, 162, 162, 178, 179, 182, 182, 184, 224, 235, 235, 235], "R": [4, 4, 4, 48, 48, 48, 59, 59, 87, 101, 101, 101, 149, 149, 149, 175, 175, 188, 188, 188, 226, 238, 238, 238], "X": [16, 16, 28, 28, 28, 48, 71, 71, 72, 88, 88, 95, 157, 157, 170, 176, 179, 179, 181, 184, 222, 234, 234, 234]}, "dispersion_cm-1": {"(ζ, 0, 0)": {"ζ = 0": [0, 0, 0, 24, 24, 24, 72, 72, 72, 84, 84, 86, 165, 165, 165, 173, 173, 173, 186, 186, 218, 233, 233, 237], "ζ = 1/8*": [7, 7, 18, 24, 24, 24, 71, 71, 72, 85, 85, 87, 163, 163, 166, 173, 174, 174, 186, 186, 219, 233, 233, 237], "ζ = 1/4*": [13, 13, 26, 26, 26, 34, 71, 71, 72, 86, 86, 90, 160, 160, 167, 174, 177, 177, 184, 185, 220, 233, 233, 236], "ζ = 3/8*": [15, 15, 27, 27, 27, 44, 71, 71, 72, 87, 87, 94, 158, 158, 169, 175, 178, 178, 182, 184, 221, 233, 233, 235], "ζ = 1/2": [16, 16, 28, 28, 28, 48, 71, 71, 72, 88, 88, 95, 157, 157, 170, 176, 179, 179, 181, 184, 222, 234, 234, 234]}, "(ζ, ζ, 0)": {"ζ = 0": [0, 0, 0, 24, 24, 24, 72, 72, 72, 84, 84, 86, 165, 165, 165, 173, 173, 173, 186, 186, 218, 233, 233, 237], "ζ = 1/8*": [11, 15, 22, 24, 25, 26, 71, 71, 73, 85, 86, 88, 162, 163, 165, 174, 175, 176, 186, 186, 219, 233, 234, 236], "ζ = 1/4*": [20, 20, 25, 28, 32, 38, 68, 71, 75, 89, 90, 92, 155, 162, 164, 177, 178, 180, 184, 184, 221, 234, 234, 235], "ζ = 3/8*": [13, 26, 28, 30, 42, 44, 63, 71, 79, 92, 95, 96, 148, 161, 162, 178, 179, 182, 182, 183, 224, 234, 235, 235], "ζ = 1/2": [-5, 29, 29, 30, 46, 46, 60, 71, 80, 94, 97, 97, 145, 162, 162, 178, 179, 182, 182, 184, 224, 235, 235, 235]}, "(ζ, ζ, ζ)": {"ζ = 0": [0, 0, 0, 24, 24, 24, 72, 72, 72, 84, 84, 86, 165, 165, 165, 173, 173, 173, 186, 186, 218, 233, 233, 237], "ζ = 1/8*": [16, 16, 23, 26, 26, 26, 71, 71, 74, 86, 86, 89, 162, 162, 164, 175, 176, 176, 185, 185, 220, 234, 234, 236], "ζ = 1/4*": [21, 21, 21, 35, 35, 41, 67, 67, 79, 92, 92, 95, 156, 156, 159, 179, 179, 180, 184, 184, 223, 235, 235, 235], "ζ = 3/8*": [13, 15, 15, 44, 44, 47, 62, 62, 85, 98, 98, 100, 151, 151, 152, 177, 177, 185, 187, 187, 225, 237, 237, 237], "ζ = 1/2": [4, 4, 4, 48, 48, 48, 59, 59, 87, 101, 101, 101, 149, 149, 149, 175, 175, 188, 188, 188, 226, 238, 238, 238]}}, "density_of_states": {"bin_width_cm-1": 20, "percent_of_modes": [5, 15, 5, 11, 14, 0, 0, 8, 14, 11, 0, 16], "percent_imaginary": "<0.1"}, "mean_frequency_cm-1": null, "zero_point_energy_meV_per_atom": null, "vibrational_entropy_J_per_K_mol_atoms": null, "isochoric_heat_capacity_J_per_K_mol_atoms": null}, "structure": {"cell": {"a": 6.012}, "sites": [["Au", "3c", 0, 0.5, 0.5], ["Ta", "1b", 0.5, 0.5, 0.5], ["Se", "4e", 0.259, 0.259, 0.259]], "relaxed_in": "r²SCAN+rVV10", "starting_structure": "a guess, made by putting other elements into another crystal's structure, and relaxing or resizing it with learned potentials"}, "ground_state": {"method": "r²SCAN+rVV10", "program": "our DFT code", "energy_above_hull_meV_per_atom": 112, "magnetic_order": "none"}, "notes_on_the_results": {"notes": ["The force constants are from frozen waves at 4 distinct wavevectors, on a superlattice that is at least 12 Å across. One more wave was calculated, where the interpolation was imaginary.", "It isn't settled whether any mode is imaginary. The lowest calculated mode is 5i cm⁻¹ at M. That mode's stiffness is within the calculation's noise of zero. It has 81% of its kinetic energy on Au and 19% on Se. Au moves furthest.", "The sums over the modes don't count as values, since they need every mode to be real, which is in doubt. With every imaginary mode taken as a real one of the same size, the sums over the zone give a mean frequency of 124 cm⁻¹, a zero-point energy of 23.0 meV per atom, and at 298 K an entropy of 45.3 and a heat capacity of 24.0 J/(K·mol of atoms). The lowest gap in the spectrum runs from 48 to 59 cm⁻¹.", "The dispersion's lines are in the reciprocal axes of the conventional cell, and run from Γ up to the wave that doubles the primitive cell. A point with * is interpolated, which is least sure for the lowest branches, and can make a real mode imaginary. At ζ = 0 the longitudinal modes have their shift for that direction. Here the interpolation may well make the lowest modes too soft.", "The remaining notes are on the crystal's structure and ground state.", "At its size, the gap in r²SCAN+rVV10 is typically 20 to 40% too narrow, by our tests, and can be under half the real one."]}, "run_times": {"this_property": ["Our DFT code, r²SCAN+rVV10 single point, 2 runs (8 atoms): 23 s (256 k-points) and 55 s (450 k-points) on 4 vCPUs (Intel Xeon).", "Our DFT code, r²SCAN+rVV10 single point, 19 runs: from 21 s (8 atoms, 256 k-points) to 6.2 min (48 atoms, 75 k-points) on 16 vCPUs (Intel Xeon), summing to 34 min.", "Our DFT code, r²SCAN DFPT permittivity and Born charges with their ground state (8 atoms, 5×5×5 k-mesh, 7×7×7 k-mesh for the density and further k-points of its own for the field's response): 1.8 min on 4 vCPUs (Intel Xeon).", "phonopy, phonon spectrum and thermal properties from given force constants (8 atoms): 2 s on 4 vCPUs (AMD EPYC).", "phonopy, phonon density of states from given force constants (8 atoms): 2 s on 4 vCPUs (AMD EPYC).", "phonopy, phonon dispersion from given force constants (8 atoms): 2 s on 4 vCPUs (AMD EPYC).", "Together these used 9.3 vCPU-hours."]}}